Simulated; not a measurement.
{"property": "segregation of a dopant, solute or vacancy to a planar fault", "host": "Al", "host_structure": "fcc", "fault": "top of the slip by 1/6[1 1 -2] on (1 1 1)", "guest": "Be on a site of Al", "series": ["Guests on sites of Al at the top of the slip by 1/6[1 1 -2] on (1 1 1) in fcc Al"], "definition": "A segregation energy is that of the cell with the guest at a site, less that with it at the reference, 10.4 Å from the fault's middle. A negative one means that the fault binds the guest. The crystal has slipped by 0.62 of the vector, where its energy is highest, so a negative one lowers the barrier to slip.", "method": "r²SCAN, with plane waves and PAW, in a fixed periodic cell of 120 sites, in which the faults lie 23 Å apart and the guest 9.8 Å from its images. The learned potential PET-MAD, which knows no charge, relaxed 15 starts, with the guest or its neighbours pushed off each site. r²SCAN relaxed every atom, from each ideal site, keeping each start's symmetry, with each atomic plane's centre held sideways. The plane waves faded out smoothly about a cutoff of 300 eV, with Gaussian smearing of 0.2 eV, and energies are taken to zero width. It was relaxed on 4×4×2 k-points, and its energy is on 10×10×3. The DFT code's search for lower electronic states ran on each final structure, on the coarser mesh, and included magnetic ones. PBEsol and RPBE repeated the main sites as single points on r²SCAN's structures, at 300 and 300 eV. The structures were scaled by 1.005 for PBEsol and 1.018 for RPBE, which brings the pure host to that functional's own volume. There is no spin–orbit coupling, and no vibration or temperature. Neighbours are listed out to 3.45 Å, or to 1.22 times the nearest one's distance if that is more.", "known_errors": "These segregation energies haven't been checked against measurements. Wider or longer cells, or denser k-meshes, moved the energies of ten substitutional solutes in nonmagnetic elemental metals by 0.005 eV (5%) on average, and at most by 0.02. Larger cells weren't tried in compounds. A search with three times the starts and no symmetry changed one of 13 cases drawn at random, none of them an interstitial, by over 0.01 eV. That was Ni in TiN, by 0.06, which can leave its site in several directions. A metal's expansion is an estimate, corrected by the finer mesh's stress and a guessed stiffness, and can differ by 0.05 Å from its relaxed structure's.", "segregation_energy_on_the_site_nearest_the_fault's_middle_eV": {"r2SCAN": 0.006, "PBEsol": 0.019, "RPBE": 0.02}, "agreement": "A method is within 0.01 of zero, so the sign is unsure. They span 0.014, or 93% of their mean size.", "lowest_site_near_the_fault": {"height_ang": -5.82, "segregation_energy_eV": {"r2SCAN": -0.008, "PBEsol": -0.01, "RPBE": -0.011}}, "sites": [{"height_ang": -1.19, "segregation_energy_eV": {"r2SCAN": 0.006, "PBEsol": 0.019, "RPBE": 0.02}, "r2SCAN": {"without_the_guest": {"neighbours_ang": "2 Al at 2.783, 6 Al at 2.825, 3 Al at 2.832, 1 Al at 3.283"}, "neighbours_ang": "2 Al at 2.693, 1 Al at 2.701, 2 Al at 2.732, 2 Al at 2.749, 2 Al at 2.767, 2 Al at 2.811, 1 Al at 3.414", "move_off_the_site_ang": 0.12, "segregation_on_the_coarser_mesh_eV": -0.003}}, {"height_ang": -3.51, "segregation_energy_eV": {"r2SCAN": 0.017, "PBEsol": 0.017, "RPBE": 0.016}, "r2SCAN": {"without_the_guest": {"neighbours_ang": "9 Al at 2.824, 3 Al at 2.832"}, "neighbours_ang": "3 Al at 2.749, 6 Al at 2.777, 3 Al at 2.797", "move_off_the_site_ang": 0.03, "segregation_on_the_coarser_mesh_eV": 0.011}}, {"height_ang": -5.82, "segregation_energy_eV": {"r2SCAN": -0.008, "PBEsol": -0.01, "RPBE": -0.011}, "r2SCAN": {"without_the_guest": {"neighbours_ang": "12 Al at 2.825"}, "neighbours_ang": "4 Al at 2.770, 8 Al at 2.776", "move_off_the_site_ang": 0.0, "segregation_on_the_coarser_mesh_eV": -0.014}}, {"height_ang": -8.12, "segregation_energy_eV": {"r2SCAN": -0.001}, "r2SCAN": {"without_the_guest": {"neighbours_ang": "12 Al at 2.826"}, "neighbours_ang": "6 Al at 2.771, 6 Al at 2.777", "move_off_the_site_ang": 0.0, "segregation_on_the_coarser_mesh_eV": -0.001}}, {"height_ang": -10.43, "role": "the reference", "stands_at_eV": 0.0, "r2SCAN": {"without_the_guest": {"neighbours_ang": "12 Al at 2.826"}, "neighbours_ang": "3 Al at 2.768, 9 Al at 2.776", "move_off_the_site_ang": 0.0}}], "change_in_the_fault's_energy_for_each_percent_of_those_sites_mJ_per_m2": {"about": "It's an estimate for dilute guests spread at random, with no segregation. One part sums the energies on the 6 atomic planes of Al nearest the fault, and is uncertain by about 0.7, from the reference alone. The other is from the fault's own stress, as each per cent changes the lattice by −0.133%, taken as alike along all axes.", "r2SCAN": 0.8, "its_parts": {"from_the_sites": 0.7, "from_the_lattice": 0.1}}, "relaxation_volume_at_the_reference_from_the_cell's_pressure_r2SCAN_ang3": -6.4, "clean_fault_r2SCAN": {"energy_mJ_per_m2": 218, "expansion_along_the_normal_ang": 0.09, "volume_for_each_site_ang3": 16.02}, "perfect_crystal_r2SCAN": {"space_group": "Fm-3m (225)", "unstrained_cell_to_which_the_indices_refer": {"a_ang": 3.995, "b_ang": 3.995, "c_ang": 3.995, "alpha": 90.0, "beta": 90.0, "gamma": 90.0}, "bulk_modulus_at_fixed_shape_and_sites_GPa": 92}, "structures_r2SCAN": {"about": "The atoms are those nearest the guest, in Å from it, with z along the fault's normal.", "cell_ang": [[8.475, -4.893, 0.0], [0.0, 9.786, 0.0], [-0.537, 1.321, 23.177]], "at_a_height_of_-1.19_ang": ["Be 0.000 0.000 0.000", "Al -0.019 1.596 -2.168", "Al 1.373 -0.815 -2.168", "Al -1.408 -0.813 -2.157", "Al 1.347 2.373 0.133", "Al 2.728 -0.020 0.133", "Al -0.539 1.267 2.379", "Al 0.827 -1.101 2.379", "Al -1.382 -2.393 0.136", "Al -2.763 -0.001 0.136", "Al -1.429 2.420 0.084", "Al 1.381 -2.448 0.084", "Al -1.991 -1.149 2.524", "Al 2.287 1.320 2.516", "Al 2.810 1.622 -2.183", "Al -0.023 -3.280 -2.199", "Al -2.852 1.620 -2.199", "Al -0.556 -3.580 2.496", "Al -3.379 1.308 2.496", "Al 0.861 3.753 2.493", "Al 3.681 -1.131 2.493", "Al 1.393 0.804 -4.490", "Al -1.430 0.803 -4.491", "Al -0.020 -1.640 -4.491", "Al 4.206 -0.820 -2.180", "Al -0.549 -0.317 4.781", "Al -1.436 4.065 -2.194", "Al 2.803 -3.276 -2.194", "Al -2.836 -3.263 -2.174", "Al 4.217 2.435 0.139"], "at_the_reference": ["Be 0.000 0.000 0.000", "Al 1.386 0.800 2.258", "Al 0.000 -1.602 2.257", "Al -1.387 0.801 2.257", "Al 1.386 -0.801 -2.265", "Al -1.387 -0.801 -2.265", "Al -0.001 1.601 -2.265", "Al 1.388 2.405 -0.002", "Al 2.776 0.000 -0.002", "Al -1.389 -2.405 -0.003", "Al 1.388 -2.405 -0.003", "Al -2.777 0.000 -0.003", "Al -1.389 2.405 -0.002", "Al -2.828 -1.633 2.299", "Al 2.827 -1.633 2.299", "Al -0.001 3.265 2.299", "Al 2.827 1.632 -2.306", "Al 0.000 -3.265 -2.306", "Al -2.828 1.632 -2.306", "Al -0.001 1.628 4.595", "Al -1.410 -0.814 4.595", "Al 1.409 -0.814 4.596", "Al 1.409 0.814 -4.600", "Al 2.818 3.257 2.293", "Al 0.000 -1.628 -4.599", "Al 1.411 -4.069 2.293", "Al -4.230 0.812 2.293", "Al -2.819 3.257 2.293", "Al -1.410 0.814 -4.600", "Al 4.229 -0.812 -2.301"]}, "run_times": ["r²SCAN relaxation of the perfect crystal, in the DFT code (1 atoms): 9 s on 8 vCPUs (AMD EPYC).", "r²SCAN single points of the perfect crystal, in the DFT code (10 atoms): 59 s on 8 vCPUs (AMD EPYC).", "r²SCAN relaxations and single points along a slip, in the DFT code, 2 runs (10 atoms): 62 to 598 s each on 16 vCPUs (AMD EPYC).", "a search of a guest's sites and forms on the learned potential PET-MAD (120 atoms): 68 s on 16 vCPUs (AMD EPYC).", "r²SCAN runs of the wide cell without a guest, in the DFT code, 2 runs (120 atoms): 165 to 200 s each on 16 vCPUs (AMD EPYC).", "r²SCAN relaxation and single point of a guest at one site, in the DFT code, 5 runs (120 atoms): 407 to 2,979 s each on 16 vCPUs (AMD EPYC, Intel Xeon).", "PBEsol search for the perfect crystal's volume, in the DFT code (1 atoms): 4 s on 8 vCPUs (AMD EPYC).", "PBEsol single points on r²SCAN's structures, in the DFT code, 4 runs (120 atoms): 401 to 624 s each on 16 vCPUs (AMD EPYC 9755, Intel Xeon 6975P-C).", "RPBE search for the perfect crystal's volume, in the DFT code (1 atoms): 5 s on 8 vCPUs (AMD EPYC).", "RPBE single points on r²SCAN's structures, in the DFT code, 4 runs (120 atoms): 377 to 663 s each on 16 vCPUs (AMD EPYC 9755, Intel Xeon 6975P-C)."]}